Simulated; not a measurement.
{"formula": "Ra2Y(BO3)2Cl", "space_group": "P2_1/m", "property": "orbital make-up of the electronic states", "method": {"name": "r²SCAN, with Löwdin's projections of the states", "program": "our DFT code", "known_error": "In our tests on 61 crystals, our DFT code and VASP agreed within 0.05 eV on a centre and 1 point on a share nine times in ten, but another choice of orbitals often changes a share by 10 to 60% of itself, and typically moves a centre by 0.1 eV, or by 0.3 for an early metal's d and 0.7 for a metal's p."}, "notes": ["Our DFT code projects the states on free atoms' orbitals, made orthogonal by Löwdin's method, and our own script averages over energy, so counts and shares are approximate.", "A shell's centre is the mean energy of the middle 80% of its filled states, over all its element's atoms, and its marks are the means around their 10% and 90% points. Its count includes its share of the bonds, so a formally empty shell has one too.", "What a shell has below the lowest energy that is counted, as in the 2s bands of N, O and F, is left out, so its count can be short.", "Energies are from the valence-band top, and states are counted down to −12 eV. A shell may have gaps between its marks, so its centre is a mean and needn't be a level. Weight in a distant band can pull a mark far out, and the centre too.", "The shares of the highest filled and the lowest empty state are means over any states that are degenerate with them. Those within 0.3 eV can differ, since a flatter band nearby can outweigh that state.", "The empty d shell of Ra is projected on for the shares, and not for the counts.", "The d shells of Ra and Y are wide enough to take in part of the neighbours' states, so their weight in the filled states can be too high.", "The values leave out spin–orbit coupling.", "The remaining notes are on the crystal's structure and ground state.", "Nearly all the compounds of Ra from which the hull is built are copies of like elements' compounds, so a missing competing phase is likelier than usual.", "The gap in r²SCAN is typically 20 to 30% too narrow, by our tests."], "caution": "Some of these results are doubtful; see the notes after them.", "structure": {"cell": {"a": 6.497, "b": 5.352, "c": 11.642, "beta": 96.32}, "sites": [["Ra", "2e", 0.0942, 0.25, 0.2041], ["Ra", "2e", 0.3439, 0.25, 0.5779], ["Y", "2e", 0.3487, 0.25, 0.915], ["B", "2e", 0.6228, 0.25, 0.2697], ["B", "2e", 0.7909, 0.25, 0.931], ["O", "2e", 0.4858, 0.25, 0.3517], ["O", "2e", 0.9908, 0.25, 0.9075], ["O", "4f", 0.2986, 0.5284, 0.7687], ["O", "4f", 0.3228, 0.5327, 0.0605], ["Cl", "2e", 0.8519, 0.25, 0.5898]], "relaxed_in": "r²SCAN", "starting_structure": "a guess, made by putting other elements into another crystal's structure, with its cell estimated from like compounds, by learned potentials and a fit to DFT's volumes"}, "values": {"filled_shells": {"Y 4d": {"electrons_per_atom": 1.2, "centre_eV": -3.19, "lower_mark_eV": -5.8, "upper_mark_eV": -1.0}, "B 2p": {"electrons_per_atom": 1.1, "centre_eV": -3.99, "lower_mark_eV": -5.5, "upper_mark_eV": -3.1}, "O 2p": {"electrons_per_atom": 5.0, "centre_eV": -2.36, "lower_mark_eV": -5.2, "upper_mark_eV": -0.6}, "Cl 3p": {"electrons_per_atom": 5.8, "centre_eV": -2.23, "lower_mark_eV": -2.7, "upper_mark_eV": -1.7}}, "shares_within_0.3_eV_of_the_valence_band_top_percent": {"O 2p": 93, "Ra 6d": 3, "Cl 3p": 1, "Y 4d": 1, "the rest": 2}, "shares_within_0.3_eV_of_the_conduction_band_bottom_percent": {"Ra 6d": 20, "O 2p": 2, "Y 4d": 2, "B 2p": 2, "Cl 3p": 1, "the rest": 73}, "shares_of_the_highest_filled_state_percent": {"O 2p": 97, "Cl 3p": 1, "the rest": 1}, "shares_of_the_lowest_empty_state_percent": {"Ra 6d": 16, "Y 4d": 2, "B 2p": 1, "O 2p": 1, "the rest": 81}}, "ground_state": {"method": "r²SCAN", "program": "our DFT code", "energy_above_hull_meV_per_atom": 0, "magnetic_order": "none"}, "notes_on_the_results": {"notes": ["The rest of the states lies in shells that aren't named, such as most elements' outer s, or in no orbital, as between the atoms. At the conduction-band bottom it is so large that the named shells are a poor description. Most metals' empty p shells aren't projected on, so their neighbours' counts and shares take in part of that weight."]}, "run_times": {"this_property": ["Our DFT code, r²SCAN single point with density of states, 2 runs (24 atoms, 60 k-points, 495-point k-mesh for the density of states): 48 to 70 s each on 16 vCPUs.", "Of these, the runs added for the analysis of the shells (methods run: r²SCAN) used 13 vCPU-minutes.", "Of these, the runs added for the analysis of the band edges (methods run: r²SCAN) used 19 vCPU-minutes.", "A calculation may also rest on runs that weren't added for it."]}}